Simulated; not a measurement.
{"property": "energy of a planar fault", "host": "TiAl", "host_structure": "L1₀", "fault": "coherent twin boundary on (1 1 1)", "condition": "+3% of normal strain", "series": ["The coherent twin boundary on (1 1 1) in L1₀ TiAl, by normal strain"], "definition": "The energy is the excess over the perfect crystal, for each unit of the fault's area. The crystal is mirrored across the boundary. The strain lies along the normal, with the plane's lattice held, and the crystal free to shear. Every functional's energy is at r²SCAN's constant normal stress, and counts the work done against that, which is most of the strain's effect, so their agreement on it says little.", "method": "r²SCAN, with plane waves and PAW, in a periodic cell of 32 atoms with no vacuum, and two boundaries in its 38 Å. Its structure was searched for in the unstrained neutral crystal. The learned potential PET-MAD relaxed 4 shaken starts, and 4 in cells doubled in the plane. r²SCAN relaxed the ideal structure, the potential's lowest and a shake of the best, with the atoms and the cell's third vector free. No atom was added or removed. The best was then shaken and relaxed again with the normal strain, so a quite different form that this favours would be missed. The plane waves faded out smoothly about a cutoff of 360 eV, with Gaussian smearing of 0.2 eV, and energies are taken to zero width. It was relaxed on 15×8×1 k-points, and its energy is on 29×17×2. The DFT code's search for lower electronic states ran on each final structure, on the coarser mesh, and included magnetic ones. PBEsol, RPBE and LDA repeated it as single points on r²SCAN's structures, at 330, 330 and 330 eV. The structures were scaled by 0.994 for PBEsol, 1.012 for RPBE and 0.984 for LDA, which brings the pure host to that functional's own volume. There is no spin–orbit coupling, and no vibration or temperature. Neighbours are listed out to 3.43 Å, or to 1.22 times the nearest one's distance if that is more.", "known_errors": "Boundaries of this sort haven't been checked against measurements. Cells half as long again moved 14 faults' energies by 1.2 mJ/m² (0.5%) on average, and at most by 9 (2.5%). A search with about three times the starts changed none of 19 boundaries drawn at random. A metal's expansion is an estimate, corrected by the finer mesh's stress and a guessed stiffness, and can differ by 0.05 Å from its relaxed structure's. The effect of strain or of carriers hasn't been checked against measurements.", "fault_energy_mJ_per_m2": {"r2SCAN": 95.7, "PBEsol": 78.2, "RPBE": 80.5, "LDA": 78.8}, "agreement": "The methods agree on the sign. They span 17.5, or 21% of their mean size.", "at_the_fault_r2SCAN": {"energy_for_each_cell_of_the_plane_meV": 83.0, "area_of_that_cell_ang2": 13.9, "on_the_coarser_mesh_mJ_per_m2": 96.9, "expansion_along_the_normal_ang": 0.0, "nearest_inequivalent_atoms": [{"element": "Al", "height_ang": -4.77, "neighbours_ang": "2 Al at 2.812, 4 Ti at 2.843, 1 Al at 2.865, 2 Ti at 2.886, 2 Ti at 2.893, 1 Al at 2.899", "bader_charge_e": -0.77}, {"element": "Ti", "height_ang": -4.75, "neighbours_ang": "2 Ti at 2.812, 4 Al at 2.843, 1 Ti at 2.856, 1 Ti at 2.881, 4 Al at 2.901", "bader_charge_e": 0.76}, {"element": "Ti", "height_ang": -2.4, "neighbours_ang": "2 Ti at 2.812, 4 Al at 2.843, 1 Ti at 2.856, 1 Ti at 2.875, 2 Al at 2.886, 2 Al at 2.912", "bader_charge_e": 0.74}, {"element": "Al", "height_ang": -2.37, "neighbours_ang": "2 Al at 2.812, 4 Ti at 2.843, 1 Al at 2.859, 2 Ti at 2.891, 1 Al at 2.899, 2 Ti at 2.900", "bader_charge_e": -0.71}, {"element": "Ti", "height_ang": 0.0, "neighbours_ang": "2 Ti at 2.812, 2 Al at 2.822, 2 Al at 2.864, 2 Ti at 2.875, 4 Al at 2.891", "bader_charge_e": 0.76}, {"element": "Al", "height_ang": 0.0, "neighbours_ang": "2 Al at 2.812, 2 Ti at 2.822, 2 Al at 2.859, 2 Ti at 2.864, 4 Ti at 2.912", "bader_charge_e": -0.81}]}, "perfect_crystal_r2SCAN": {"space_group": "P4/mmm (123)", "unstrained_cell_to_which_the_indices_refer": {"a_ang": 3.977, "b_ang": 3.977, "c_ang": 4.062, "alpha": 90.0, "beta": 90.0, "gamma": 90.0}, "bulk_modulus_at_fixed_shape_and_sites_GPa": 121, "stress_xx_yy_zz_GPa_tension_positive": [1.8, 0.9, 7.0], "atoms": [{"element": "Ti", "neighbours_ang": "2 Ti at 2.812, 4 Al at 2.843, 2 Ti at 2.879, 4 Al at 2.894", "bader_charge_e": 0.76}, {"element": "Al", "neighbours_ang": "2 Al at 2.812, 4 Ti at 2.843, 2 Al at 2.879, 4 Ti at 2.894", "bader_charge_e": -0.76}]}, "structure_r2SCAN": {"space_group": "Pmma (51)", "cell_ang": [[2.812, 0.0, 0.0], [0.0, 4.941, 0.0], [0.0, 0.0, 38.1]], "atoms_ang": ["Al 1.405 4.350 0.023", "Ti -0.001 1.879 0.023", "Al 1.405 1.027 2.407", "Ti -0.001 3.501 2.402", "Al 1.405 2.635 4.777", "Ti -0.001 0.164 4.794", "Al 1.405 4.253 7.183", "Ti -0.001 1.781 7.148", "Ti -0.001 3.365 9.548", "Al 1.405 0.919 9.548", "Ti -0.001 1.781 11.947", "Al 1.405 4.253 11.913", "Ti -0.001 0.164 14.301", "Al 1.405 2.635 14.318", "Ti -0.001 3.501 16.694", "Al 1.405 1.027 16.689", "Ti -0.001 1.879 19.073", "Al 1.405 4.350 19.073", "Ti -0.001 0.258 21.452", "Al 1.405 2.731 21.457", "Ti -0.001 3.594 23.844", "Al 1.405 1.123 23.827", "Ti -0.001 1.977 26.198", "Al 1.405 4.446 26.233", "Ti -0.001 0.393 28.598", "Al 1.405 2.839 28.598", "Al 1.405 4.446 30.963", "Ti -0.001 1.977 30.998", "Al 1.405 1.123 33.368", "Ti -0.001 3.594 33.351", "Al 1.405 2.731 35.739", "Ti -0.001 0.258 35.744"]}, "notes_on_the_results": {"doubts": ["For 2 of the structures r²SCAN's search found a state with moments on most atoms of an element, of up to 0.6 μB, and up to 1.6 meV an atom lower. The host isn't a magnet, so that was taken as the functional's error, and the state without spin is given."]}, "run_times": ["r²SCAN relaxation of the perfect crystal, in the DFT code (2 atoms): 26 s on 8 vCPUs (AMD EPYC).", "a search of a boundary's structures on the learned potential PET-MAD (32 atoms): 47 s on 16 vCPUs (AMD EPYC).", "r²SCAN relaxation of a fault, with single points of it and of the perfect crystal, in the DFT code (32 atoms): 1,202 s on 16 vCPUs (AMD EPYC).", "r²SCAN relaxation of a fault under its strain or carriers, with single points of it and of the perfect crystal, in the DFT code (32 atoms): 5,888 s on 16 vCPUs (Intel Xeon).", "PBEsol search for the perfect crystal's volume, in the DFT code (2 atoms): 9 s on 8 vCPUs (AMD EPYC).", "PBEsol single points on r²SCAN's structures, in the DFT code (32 atoms): 297 s on 16 vCPUs (Intel Xeon).", "RPBE search for the perfect crystal's volume, in the DFT code (2 atoms): 12 s on 8 vCPUs (AMD EPYC).", "RPBE single points on r²SCAN's structures, in the DFT code (32 atoms): 171 s on 16 vCPUs (Intel Xeon).", "LDA search for the perfect crystal's volume, in the DFT code (2 atoms): 6 s on 8 vCPUs (AMD EPYC).", "LDA single points on r²SCAN's structures, in the DFT code (32 atoms): 95 s on 16 vCPUs (Intel Xeon)."]}